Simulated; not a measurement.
{"material": "R32 Ni₃Se₂(01-12) on Aea2 Si₂CN₄(100)", "family": "metals on semiconductors and insulators", "design": {"substrate": "Si2CN4", "film": "Ni3Se2", "fit": 1}, "method": "One abrupt interface between two stoichiometric slabs in vacuum, at 0 K, with the film strained to the substrate. Indices are on the axes of each space group's standard setting. Each crystal was relaxed beforehand in r²SCAN+rVV10 in VASP. The learned potential PET-MAD ranked its faces and endings, and with D3 chose the arrangement, and but for magnetic metals and some other magnets set the film's thinning and inner displacements and each slab's far face, which DFT holds as they are. r²SCAN+rVV10 in our DFT code (PAW, 480 eV, dipole correction) relaxed up to 6 Å on each side of the interface, and the same atoms of each slab alone, for up to three pairs of endings. The values are those of the pair with the highest work of separation less the cost of its two cuts, which is the potential's less what the bare slabs gain in DFT. Band edges are those of the unstrained bulk crystals in HSE06, plus any spin–orbit shift from r²SCAN in VASP, lined up by the atoms' potentials in each slab's middle, and followed to the interface along any field there.", "check_against_measurements": {"summary": "The barriers were compared with published measurements on 249 pairs, whatever face was measured and with a pair's two barriers related by its measured gap, and were 0.45 eV off for electrons and 0.53 for holes (root mean square), with the largest misses on wide gaps. Their differences between two substrates under one metal beat predicting none, though for electrons only narrowly without the gaps of over 5 eV, but those between two metals on one substrate didn't: they were 0.44 eV off against 0.38, though 70% of those measured at 0.2 eV or more had the right sign. The works were compared with those of 62 pairs, mostly from liquid drops on ceramics or glass and then raised by 28% (the median by which the solid metals' calculated surface energies exceed their liquids' measured surface tensions), and were 0.76 J/m² too high on average, most of all on nitrides, SiC and diamond, and their differences were worse than predicting none (1.04 against 0.54 J/m²). The dipole is unchecked. Where two metals' barriers were calculated to differ by 0.65 eV or more, the measured difference was typically a third of that, so a ranking of metals is the calculation's, and may not hold in real contacts. The 25 electron barriers that were calculated at 0.6 eV or less, with 1.5 eV or more for holes, were 0.5 eV too low on average. About a fifth of the library was added after this comparison: most of its magnets, ordered alloys and semimetals, every crystal of over 24 atoms, and those with Pr, Nd or a noble gas. Eleven electron barriers with those metals, seven of them Cr's, were then 0.77 eV off, or 0.43 without Cr on BN, which was 2.2 eV too low. Three more were stopped unfinished.", "properties": {"electron barrier": {"bar": "missed, with an error in a change of substrate of 0.63 eV, against a bar of 0.40 and 1.31 for predicting no change", "least_change_taken_as_resolved": "0.65 eV"}, "hole barrier": {"bar": "missed, with an error in a change of substrate of 0.80 eV, against a bar of 0.40 and 1.71 for predicting no change", "least_change_taken_as_resolved": "0.8 eV"}}, "failed": {"a barrier's change between two metals on one substrate": "an error of 0.44 eV, against a bar of 0.40 and 0.38 for predicting no change", "work of separation": "an error in a change of 1.04 J/m², against a bar of 0.45 and 0.54 for predicting no change"}}, "known_limit": "Against measurements of liquid metals on crystals with a gap, this method's works of separation did worse than predicting no change. They are those of ideal, clean faces, and can be many times the measured ones, above all on diamond, SiC and nitrides. Our DFT code often warns that a k-mesh, which is shifted off Γ, lacks the crystal's symmetry. For 107 bulk crystals with that warning, the HSE06 gaps were within 0.1 eV of VASP's. Its effect on the slabs is untested.", "warnings": ["Nothing tests how far the two crystals would react in time, or whether this interface could be grown. Other faces, endings or oxygen contents can give very different values."], "caution": "Some of these results are doubtful; see the notes after them.", "substrate": {"formula": "Si2CN4", "space_group": "Aea2", "lattice_lengths_A": [5.447, 13.937, 4.835], "face": "(100)", "cells_in_the_ending": 1, "outer_planes_before_relaxing": "SiN, CN₂ at 0.7 Å, SiN at 1.3 Å, SiN at 2.8 Å", "on_the_relaxed_bare_face": "each element's outermost atom lies at a depth of 0.0 Å for N, 0.4 Å for C and 0.5 Å for Si", "hse06_gap_eV": 5.77, "r2scan_rvv10_gap_without_spin_orbit_coupling_eV": 4.9, "spin_orbit_coupling_included": false, "bare_ionisation_energy_eV": 7.69, "bare_electron_affinity_eV": 1.92}, "film": {"formula": "Ni3Se2", "space_group": "R32", "lattice_lengths_A": [5.96, 5.96, 7.173], "face": "(01-12)", "cells_in_the_ending": 1, "outer_planes_before_relaxing": "Se, Ni at 0.8 Å, Ni at 1.5 Å, Ni at 2.3 Å (the cut goes through a plane of Se₂, and leaves it partly filled, with Se)", "on_the_relaxed_bare_face": "each element's outermost atom lies at a depth of 0.0 Å for Se and 0.8 Å for Ni", "note": "The lattice lengths are the unstrained crystal's, and the bare levels the strained film's.", "bare_work_function_eV": 4.91}, "fit": "4 cells of Ni₃Se₂(01-12) on 3 of Si₂CN₄(100), with [20-2-1] along [011], in 101.1 Å² and 227 atoms; the film is strained by +1.7% and −0.5% in the plane and −0.5% along its normal", "values": {"electron_barrier_eV": 3.8, "hole_barrier_eV": 1.97, "work_of_separation_J_per_m2": 0.62, "shortest_distance_across_A": 1.86, "interface_dipole_eV": -0.82}, "standard_errors": {}, "definitions": {"electron_barrier_eV": "The substrate's conduction edge less the Fermi level.", "hole_barrier_eV": "The Fermi level less the substrate's valence edge.", "work_of_separation_J_per_m2": "The energy to part the interface into two relaxed slabs, with the film still strained.", "shortest_distance_across_A": "The shortest distance between an atom of the substrate and one of the film.", "interface_dipole_eV": "How far joining raises the film's levels against the substrate's, from where a common vacuum level puts them."}, "search": ["the learned potential PET-MAD, with D3's dispersion, relaxed 32 placings, and has a work of separation of 0.65 J/m² for this one", "Si₂CN₄ ends, before relaxing and in one cell of its face, in SiN, CN₂ at 0.7 Å, SiN at 1.3 Å, SiN at 2.8 Å", "Ni₃Se₂ ends, before relaxing and in one cell of its face, in Se, Ni at 0.8 Å, Ni at 1.5 Å, Ni at 2.3 Å (the cut goes through a plane of Se₂, and leaves it partly filled, with Se)", "Ni₃Se₂ is chiral, and the search may have laid it in either hand"], "other_endings": [], "bonding": "shortest distance across 1.86 Å (Ni–N, the film's atom first); contacts within 1.17 times their covalent radii and 0.7 Å of both atoms' shortest: Ni–N 3.0 per nm² at 1.86–1.96 Å, Ni–Si 1.0 per nm² at 2.30 Å, Se–Si 2.0 per nm² at 2.31–2.32 Å", "structure": {"cell_A": [[-2.418, 6.968, 0.0], [-12.088, -6.968, 0.0], [0.0, 0.0, 44.8]], "symbols": "N Si N C N Si N N Si N C N Si N N Si N C N Si N N Si N C N Si N N Si N C N Si N N Si N C N Si N N Si N C N Si N N Si N C N Si N N Si N C N Si N N Si N C N Si N N Si N C N Si N N Si N C N Si N N Si N C N Si N N Si N C N Si N N Si N C N Si N N Si N C N Si N N Si N C N Si N N Si N C N Si N N Si N C N Si N N Si N C N Si N N Si N C N Si N Se Ni Ni Ni Se Se Ni Ni Ni Se Se Ni Ni Ni Se Se Ni Ni Ni Se Se Ni Ni Ni Se Se Ni Ni Ni Se Se Ni Ni Ni Se Se Ni Ni Ni Se Se Ni Ni Ni Se Se Ni Ni Ni Se Se Ni Ni Ni Se Se Ni Ni Ni Se Se Ni Ni Ni Se Se Ni Ni Ni Se Se Ni Ni Ni Se Se Ni Ni Ni Se", "substrate_atoms": 147, "positions_from_the_learned_potential_A": [[-5.57, 2.68, 7.13], [-7.06, 2.33, 7.62], [-7.78, 0.84, 7.55], [-7.54, -0.37, 7.58], [-4.99, 5.42, 7.61], [-4.86, 3.79, 8.14], [-8.01, 3.5, 8.42], [-5.57, 3.74, 9.76], [-7.25, 4.1, 9.88], [-5.11, -1.2, 10.06], [-5.05, -0.04, 10.36], [-5.06, 1.13, 10.64], [-4.83, 2.79, 10.98], [-8.0, 3.19, 11.14], [-5.57, 3.17, 12.5], [-7.25, 2.82, 12.65], [-7.53, 1.2, 13.03], [-7.5, -0.0, 13.18], [-2.69, -1.2, 13.32], [-4.83, 4.15, 13.7], [-5.57, -3.17, 13.86], [-5.57, 3.8, 15.22], [-7.25, 4.15, 15.37], [-5.11, -1.2, 15.76], [-5.08, -0.0, 15.9], [-5.11, 1.2, 16.04], [-4.83, 2.82, 16.42], [-7.99, 3.17, 16.58], [-5.57, 3.17, 17.94], [-7.25, 2.82, 18.1], [-7.53, 1.2, 18.48], [-7.5, -0.0, 18.62], [-2.69, -1.2, 18.76], [-4.83, 4.15, 19.15], [-5.57, -3.17, 19.3], [-5.57, 3.78, 20.64], [-7.24, 4.16, 20.8], [-5.08, -1.17, 21.16], [-4.93, 0.02, 21.25], [-4.83, 1.21, 21.35], [-4.76, 2.82, 21.81], [-8.01, 3.17, 21.98], [-5.57, 3.17, 23.3], [-7.19, 2.61, 23.4], [-7.23, 0.9, 23.24], [-7.06, -0.27, 23.46], [-2.28, -1.09, 23.3], [-4.8, 4.42, 24.22], [-7.96, 3.23, 24.79], [-12.82, -4.29, 7.13], [-2.22, 2.33, 7.62], [-2.95, 0.84, 7.55], [-2.7, -0.37, 7.58], [-12.24, -1.54, 7.61], [-12.11, -3.18, 8.14], [-3.17, 3.5, 8.42], [-12.83, -3.23, 9.76], [-2.42, 4.1, 9.88], [-2.69, 5.76, 10.06], [-0.22, -0.04, 10.36], [-12.32, -5.84, 10.64], [-12.08, -4.18, 10.98], [-3.16, 3.19, 11.14], [-12.82, -3.8, 12.5], [-2.41, 2.82, 12.65], [-2.69, 1.2, 13.03], [-2.66, 0.0, 13.18], [-12.36, -1.2, 13.32], [-12.08, -2.82, 13.7], [-3.15, 3.8, 13.86], [-12.82, -3.17, 15.22], [-2.41, 4.15, 15.37], [-2.69, 5.77, 15.76], [-0.24, -0.0, 15.9], [-12.36, -5.77, 16.04], [-12.08, -4.15, 16.42], [-3.15, 3.17, 16.58], [-12.82, -3.8, 17.94], [-2.41, 2.82, 18.1], [-2.69, 1.2, 18.48], [-2.66, 0.0, 18.62], [-12.36, -1.2, 18.76], [-12.08, -2.82, 19.15], [-3.15, 3.8, 19.3], [-12.81, -3.18, 20.68], [-2.39, 4.22, 20.79], [-2.51, 5.89, 20.99], [-0.25, 0.06, 21.32], [-0.44, 1.2, 21.67], [-12.14, -4.15, 21.92], [-3.15, 3.34, 22.06], [-12.89, -3.67, 23.44], [-2.5, 2.94, 23.64], [-2.66, 1.24, 23.8], [-2.45, 0.09, 23.53], [-11.93, -1.34, 24.78], [-11.85, -3.01, 24.62], [-3.35, 3.77, 24.86], [-7.99, -4.29, 7.13], [-9.48, -4.64, 7.62], [-12.62, 0.84, 7.55], [-12.38, -0.37, 7.58], [-7.4, -1.54, 7.61], [-7.27, -3.18, 8.14], [-10.42, -3.47, 8.42], [-7.99, -3.23, 9.76], [-9.67, -2.87, 9.88], [-9.94, -1.2, 10.06], [-9.89, -0.04, 10.36], [-9.9, 1.13, 10.64], [-9.67, 2.79, 10.98], [-10.42, -3.78, 11.14], [-7.99, -3.8, 12.5], [-9.66, -4.15, 12.65], [-12.36, 1.2, 13.03], [-12.33, -0.0, 13.18], [-7.53, -1.2, 13.32], [-7.25, -2.82, 13.7], [-10.41, -3.17, 13.86], [-7.99, -3.17, 15.22], [-9.66, -2.82, 15.37], [-9.94, -1.2, 15.76], [-9.91, 0.0, 15.9], [-9.94, 1.2, 16.04], [-7.25, -4.15, 16.42], [-10.41, -3.8, 16.58], [-7.99, -3.8, 17.94], [-9.66, -4.15, 18.1], [-12.36, 1.2, 18.48], [-12.33, -0.0, 18.62], [-7.53, -1.2, 18.76], [-7.25, -2.82, 19.15], [-10.41, -3.17, 19.3], [-8.0, -3.21, 20.65], [-9.68, -2.89, 20.85], [-9.97, -1.29, 21.35], [-9.89, -0.09, 21.3], [-9.87, 1.11, 21.27], [-9.65, 2.71, 21.78], [-10.43, -3.91, 22.05], [-7.96, -4.02, 23.34], [-9.61, -4.47, 23.49], [-12.12, 0.77, 23.6], [-12.03, -0.28, 24.18], [-6.88, -1.45, 23.66], [-7.0, -3.0, 24.36], [-10.39, -3.79, 24.82], [-3.65, 1.13, 37.67], [-5.21, -0.36, 36.87], [-4.48, -2.52, 36.01], [-4.39, 1.55, 35.46], [-1.41, -0.78, 34.78], [-4.95, -0.64, 34.63], [-5.62, 4.92, 33.96], [-6.83, -0.71, 33.25], [-1.98, -0.31, 32.52], [-3.83, 0.98, 31.83], [-4.99, 4.51, 31.73], [-5.61, -0.31, 31.05], [-4.43, -2.5, 30.3], [-4.37, 1.5, 29.49], [-1.46, -0.81, 28.97], [-4.99, -0.69, 28.85], [-5.66, 4.84, 28.08], [-3.75, 3.8, 26.76], [-1.89, -0.64, 26.75], [-3.78, -1.63, 25.86], [-6.06, -2.35, 37.67], [-7.63, -3.84, 36.87], [-9.32, 0.96, 36.01], [-6.81, -1.93, 35.46], [-6.24, 2.71, 34.78], [-7.37, -4.13, 34.63], [-8.03, 1.43, 33.96], [-9.25, -4.2, 33.25], [-6.81, 3.18, 32.52], [-6.25, -2.51, 31.83], [-7.41, 1.03, 31.73], [-8.05, -3.83, 31.08], [-9.28, 0.99, 30.37], [-6.85, -2.07, 29.66], [-6.23, 2.75, 28.8], [-7.35, -4.23, 28.9], [-8.05, 1.39, 28.21], [-6.77, -0.94, 27.53], [-6.98, 3.16, 26.5], [-7.21, 0.84, 26.2], [-10.9, 1.13, 37.67], [-12.46, -0.36, 36.87], [-11.73, -2.52, 36.01], [-11.64, 1.55, 35.46], [-8.66, -0.78, 34.78], [-12.21, -0.64, 34.63], [-10.45, -2.05, 33.96], [-14.08, -0.71, 33.25], [-9.23, -0.31, 32.52], [-11.08, 0.98, 31.83], [-9.82, -2.46, 31.73], [-12.87, -0.34, 31.0], [-11.69, -2.5, 30.29], [-11.69, 1.43, 29.57], [-8.72, -0.79, 29.03], [-12.21, -0.73, 28.74], [-10.47, -2.05, 28.09], [-9.14, -4.03, 27.59], [-9.05, -0.44, 26.79], [-8.14, -2.48, 26.29], [-13.32, -2.35, 37.67], [-2.79, 3.13, 36.87], [-2.06, 0.96, 36.01], [-1.97, 5.03, 35.46], [-11.08, -4.26, 34.78], [-2.54, 2.84, 34.63], [-0.78, 1.43, 33.96], [-4.41, 2.77, 33.25], [-11.65, -3.79, 32.52], [-13.5, -2.51, 31.83], [-12.24, -5.94, 31.73], [-3.2, 3.15, 31.0], [-2.02, 1.02, 30.27], [-2.0, 4.89, 29.58], [-11.12, -4.26, 28.78], [-2.64, 2.84, 28.61], [-0.89, 1.46, 28.03], [-14.12, -0.68, 27.57], [-11.26, -4.29, 26.44], [-0.27, 0.7, 25.91]], "relaxed_positions_A": [[-5.57, 2.68, 7.13], [-7.06, 2.33, 7.62], [-7.78, 0.84, 7.55], [-7.54, -0.37, 7.58], [-4.99, 5.42, 7.61], [-4.86, 3.79, 8.14], [-8.01, 3.5, 8.42], [-5.57, 3.74, 9.76], [-7.25, 4.1, 9.88], [-5.11, -1.2, 10.06], [-5.05, -0.04, 10.36], [-5.06, 1.13, 10.64], [-4.83, 2.79, 10.98], [-8.0, 3.19, 11.14], [-5.57, 3.17, 12.5], [-7.25, 2.82, 12.65], [-7.53, 1.2, 13.03], [-7.5, 0.0, 13.18], [-2.69, -1.2, 13.32], [-4.83, 4.15, 13.7], [-5.57, -3.17, 13.86], [-5.57, 3.8, 15.22], [-7.25, 4.15, 15.37], [-5.11, -1.2, 15.76], [-5.08, 0.0, 15.9], [-5.11, 1.2, 16.04], [-4.83, 2.82, 16.42], [-7.99, 3.17, 16.58], [-5.57, 3.17, 17.94], [-7.25, 2.82, 18.1], [-7.53, 1.2, 18.48], [-7.5, 0.0, 18.62], [-2.69, -1.2, 18.76], [-4.83, 4.15, 19.15], [-5.57, -3.17, 19.3], [-5.58, 3.81, 20.65], [-7.25, 4.19, 20.81], [-5.09, -1.14, 21.12], [-4.93, 0.05, 21.24], [-4.8, 1.24, 21.34], [-4.77, 2.86, 21.83], [-8.0, 3.21, 22.01], [-5.55, 3.18, 23.34], [-7.18, 2.63, 23.43], [-7.2, 0.92, 23.21], [-7.05, -0.25, 23.46], [-2.28, -1.07, 23.38], [-4.78, 4.43, 24.29], [-8.01, 3.22, 24.79], [-12.82, -4.29, 7.13], [-2.22, 2.33, 7.62], [-2.95, 0.84, 7.55], [-2.7, -0.37, 7.58], [-12.24, -1.54, 7.61], [-12.11, -3.18, 8.14], [-3.17, 3.5, 8.42], [-12.83, -3.23, 9.76], [-2.42, 4.1, 9.88], [-2.69, 5.76, 10.06], [-0.22, -0.04, 10.36], [-12.32, -5.84, 10.64], [-12.08, -4.18, 10.98], [-3.16, 3.19, 11.14], [-12.82, -3.8, 12.5], [-2.41, 2.82, 12.65], [-2.69, 1.2, 13.03], [-2.66, 0.0, 13.18], [-12.36, -1.2, 13.32], [-12.08, -2.82, 13.7], [-3.15, 3.8, 13.86], [-12.82, -3.17, 15.22], [-2.41, 4.15, 15.37], [-2.69, 5.77, 15.76], [-0.24, 0.0, 15.9], [-12.36, -5.77, 16.04], [-12.08, -4.15, 16.42], [-3.15, 3.17, 16.58], [-12.82, -3.8, 17.94], [-2.41, 2.82, 18.1], [-2.69, 1.2, 18.48], [-2.66, 0.0, 18.62], [-12.36, -1.2, 18.76], [-12.08, -2.82, 19.15], [-3.15, 3.8, 19.3], [-12.82, -3.16, 20.67], [-2.39, 4.23, 20.8], [-2.54, 5.9, 21.0], [-0.25, 0.07, 21.34], [-0.43, 1.22, 21.68], [-12.13, -4.12, 21.93], [-3.15, 3.38, 22.08], [-12.88, -3.62, 23.43], [-2.46, 2.97, 23.62], [-2.71, 1.28, 23.81], [-2.49, 0.12, 23.59], [-11.79, -1.32, 24.74], [-11.88, -3.0, 24.66], [-3.27, 3.84, 24.87], [-7.99, -4.29, 7.13], [-9.48, -4.64, 7.62], [-12.62, 0.84, 7.55], [-12.38, -0.37, 7.58], [-7.4, -1.54, 7.61], [-7.27, -3.18, 8.14], [-10.42, -3.47, 8.42], [-7.99, -3.23, 9.76], [-9.67, -2.87, 9.88], [-9.94, -1.2, 10.06], [-9.89, -0.04, 10.36], [-9.9, 1.13, 10.64], [-9.67, 2.79, 10.98], [-10.42, -3.78, 11.14], [-7.99, -3.8, 12.5], [-9.66, -4.15, 12.65], [-12.36, 1.2, 13.03], [-12.33, 0.0, 13.18], [-7.53, -1.2, 13.32], [-7.25, -2.82, 13.7], [-10.41, -3.17, 13.86], [-7.99, -3.17, 15.22], [-9.66, -2.82, 15.37], [-9.94, -1.2, 15.76], [-9.91, 0.0, 15.9], [-9.94, 1.2, 16.04], [-7.25, -4.15, 16.42], [-10.41, -3.8, 16.58], [-7.99, -3.8, 17.94], [-9.66, -4.15, 18.1], [-12.36, 1.2, 18.48], [-12.33, 0.0, 18.62], [-7.53, -1.2, 18.76], [-7.25, -2.82, 19.15], [-10.41, -3.17, 19.3], [-8.0, -3.19, 20.66], [-9.68, -2.88, 20.85], [-9.98, -1.27, 21.32], [-9.88, -0.06, 21.3], [-9.83, 1.14, 21.28], [-9.65, 2.74, 21.79], [-10.42, -3.9, 22.05], [-7.99, -3.98, 23.34], [-9.64, -4.47, 23.5], [-12.11, 0.77, 23.57], [-11.97, -0.27, 24.15], [-6.88, -1.43, 23.67], [-7.03, -2.97, 24.36], [-10.44, -3.84, 24.84], [-3.71, 1.11, 37.68], [-5.28, -0.38, 36.87], [-4.55, -2.55, 36.01], [-4.46, 1.53, 35.47], [-1.47, -0.8, 34.78], [-5.02, -0.67, 34.63], [-5.68, 4.89, 33.97], [-6.9, -0.74, 33.25], [-2.04, -0.33, 32.52], [-3.9, 0.95, 31.83], [-5.06, 4.49, 31.73], [-5.69, -0.34, 31.06], [-4.5, -2.51, 30.31], [-4.46, 1.48, 29.55], [-1.5, -0.86, 28.99], [-5.05, -0.69, 28.87], [-5.75, 4.86, 28.15], [-2.76, 3.97, 26.65], [-1.8, -0.86, 26.72], [-3.81, -1.73, 25.9], [-6.13, -2.38, 37.68], [-7.69, -3.86, 36.87], [-9.38, 0.94, 36.01], [-6.88, -1.96, 35.47], [-6.31, 2.69, 34.78], [-7.44, -4.15, 34.63], [-8.1, 1.41, 33.97], [-9.31, -4.22, 33.25], [-6.88, 3.15, 32.52], [-6.31, -2.53, 31.83], [-7.47, 1.0, 31.73], [-8.12, -3.85, 31.08], [-9.35, 0.99, 30.37], [-6.91, -2.1, 29.67], [-6.32, 2.74, 28.81], [-7.42, -4.24, 28.89], [-8.12, 1.37, 28.22], [-6.85, -0.93, 27.57], [-7.11, 3.12, 26.53], [-7.32, 0.8, 26.19], [-10.97, 1.11, 37.68], [-12.53, -0.38, 36.87], [-11.8, -2.55, 36.01], [-11.71, 1.53, 35.47], [-8.73, -0.8, 34.78], [-12.27, -0.67, 34.63], [-10.52, -2.07, 33.97], [-14.15, -0.74, 33.25], [-9.3, -0.33, 32.52], [-11.15, 0.95, 31.83], [-9.89, -2.48, 31.73], [-12.94, -0.38, 31.0], [-11.77, -2.54, 30.29], [-11.73, 1.42, 29.58], [-8.78, -0.79, 29.03], [-12.24, -0.75, 28.77], [-10.51, -2.11, 28.14], [-9.22, -4.05, 27.55], [-9.14, -0.45, 26.79], [-8.2, -2.45, 26.28], [-13.38, -2.38, 37.68], [-2.86, 3.1, 36.87], [-2.13, 0.94, 36.01], [-2.04, 5.01, 35.47], [-11.15, -4.28, 34.78], [-2.6, 2.82, 34.63], [-0.85, 1.41, 33.97], [-4.48, 2.75, 33.25], [-11.71, -3.81, 32.52], [-13.57, -2.53, 31.83], [-12.31, -5.96, 31.73], [-3.26, 3.13, 31.01], [-2.08, 1.0, 30.27], [-2.04, 4.79, 29.53], [-11.2, -4.31, 28.79], [-2.7, 2.7, 28.62], [-0.92, 1.32, 27.99], [-14.11, -0.82, 27.53], [-11.35, -4.35, 26.44], [-0.24, 0.58, 25.88]], "largest_force_eV_per_A": 0.031}, "notes_on_the_results": {"warnings": ["The joined cell has rearranged, moving an atom of Ni in Ni₃Se₂ by 2.3 Å, and another search could end elsewhere.", "The crystals have begun to react or mix, and the values include that. These atoms have lost at least half of their shortest bonds to their own crystal, and are bonded to the other: 1 Ni of Ni₃Se₂ (from Se to N)."]}, "run_times": ["structure search with the learned potential PET-MAD and D3 (227 atoms): 898 s on 16 vCPUs (AMD EPYC).", "r²SCAN+rVV10 potentials and edges of a bulk crystal in our DFT code (14 atoms): 5 s on 16 vCPUs (AMD EPYC).", "HSE06 band edges of a bulk crystal in our DFT code (14 atoms): 16 s on 16 vCPUs (AMD EPYC).", "r²SCAN+rVV10 relaxation of a slab in our DFT code, 3 runs (80 to 227 atoms): 105 to 1,121 s each on 16 vCPUs (Intel Xeon).", "r²SCAN+rVV10 single point of a slab in our DFT code, 3 runs (80 to 227 atoms): 90 to 415 s each on 16 vCPUs (AMD EPYC, Intel Xeon)."]}